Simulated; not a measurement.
{"series": "Core-level shifts of the host's atoms around a guest on a site of As next to a vacancy of Ga in In₀.₅Ga₀.₅As, with In and Ga in alternate (001) planes (the real alloy is mostly random)", "what_changes": "the guest and the charge, and with them at times the shape or the kind of site", "about": "These values are gathered from the members' own records, and the series may have further members that aren't given here. A pair of members is compared in the methods that have both. The methods disagree on it if two put it in opposite orders, each by more than any stated margin, and it's otherwise too close to tell if one is within that margin. Signs are counted likewise. A percentage is null where the mean size is within the margin. Agreement between methods doesn't show that they're right.", "quantities": [{"quantity": "the As 3d shift of any As that is bonded to H, or else of the defect's own As, or else of the one whose bonds it changes most, or if our count of bonds finds none, of the one within 5.5 Å that has the largest initial-state shift, against its own site in the perfect crystal (or, if it's on none, the mean of the sites), in eV", "methods_and_checks": ["Each is a ΔSCF shift in VASP, with a whole core hole, on r²SCAN's structure in a cell of 216 sites, and is positive for a higher binding energy. A small v is a vacancy. This method missed its lab check: r²SCAN's shifts of hosts' atoms were a mean 56% off those measured for the same bonds at surfaces, at interfaces and in films, mostly too large at charged defects and too small at neutral ones, and its shifts of guests were 89% off. That of Si–H in silicon had the wrong sign, and no metal's line was checked. This PAW file for As freezes the shallow 3d shell that holds the hole, which can put its shifts off, above all beside O or F. With one k-point, atoms that should be alike beside a deep defect in silicon can differ in their places and shifts, and the most shifted of them is the one given. This host's narrow gap probably gives it the same error."], "members": [{"member": "S_As–v_Ga(-2)", "note": "The As is on or near a site of its own, 2.2 Å from the nearest part of the defect, and has 1 Ga at 2.43 Å and 2 In at 2.59 Å.", "r²SCAN": -1.01, "HSE06": -1.03, "PBEsol": -0.91}, {"member": "Te_As–v_Ga(-2)", "note": "The As is on or near a site of its own, 2.2 Å from the nearest part of the defect, and has 1 Ga at 2.43 Å and 2 In at 2.60 Å.", "r²SCAN": -0.99, "HSE06": -1.01, "PBEsol": -0.88}], "agreement": {"margin": 0.1, "all methods": {"on_each_member's_sign": {"agree": 2, "disagree": 0}, "on_each_pair's_order": {"agree": 0, "disagree": 0, "too_close_to_tell": 1}}, "HSE06 against r²SCAN": {"on_each_member's_sign": {"agree": 2, "disagree": 0}, "on_each_pair's_order": {"agree": 0, "disagree": 0, "too_close_to_tell": 1}, "mean_difference": -0.02, "mean_absolute_difference_as_percent_of_the_mean_size": 2.0, "mean_absolute_difference_in_changes_between_members_as_percent_of_their_mean_size": null}, "PBEsol against r²SCAN": {"on_each_member's_sign": {"agree": 2, "disagree": 0}, "on_each_pair's_order": {"agree": 0, "disagree": 0, "too_close_to_tell": 1}, "mean_difference": 0.105, "mean_absolute_difference_as_percent_of_the_mean_size": 10.5, "mean_absolute_difference_in_changes_between_members_as_percent_of_their_mean_size": null}}}]}